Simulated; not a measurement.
{"reaction": "WCl6 + SiCl3 → WCl5 + SiCl4", "what": "Abstraction in the gas: SiCl3 takes Cl from W.", "about": "One reaction of two uncharged molecules in the gas. The first is a precursor for atomic layer or chemical vapour deposition, a fragment of one or the product of its earlier exchanges, and the other a co-reactant, etchant, by-product or radical that it may meet. Such reactions run where doses overlap, and are only analogues of those on a surface. The reaction was listed by rule, so the same pair may react faster in another way, and its molecules may never have been made. Each is taken as a monomer, though some, such as BH3 and many of Al's, dimerise. Formulas show which atoms are joined, and no multiple bonds.", "method": {"program": "PySCF 2.15.1, in Gaussian basis sets with density fitting. Elements beyond Kr have scalar-relativistic core potentials, and lighter ones no relativity.", "search": "The learned potential OrbMol-v2 searched each molecule's shapes, conformers and spins. It sought the path from random guesses with the bonds half made, and by drawing the free molecules together, and followed each saddle down on both sides. Isomers of one complex are taken to interconvert freely.", "structures": "The lowest few forms of each molecule and the lowest path's saddles were relaxed in ωB97X-D3(BJ), in def2-TZVP with def2-SVP on C and H. So were that path's intermediates, and the reactants' complex and the deepest one where the potential binds them by over 34 kJ/mol, in one whole spin. That functional also gave the harmonic vibrations (by finite differences), the dipoles, the Mayer bond orders and the Hirshfeld charges, whose free atoms are spherical, spin-restricted Hartree–Fock ones.", "energies": "Single points on those structures in def2-TZVPD, with no counterpoise correction. ωB97M-V is the main method, and each molecule has the spin that is lowest in it. Open shells are unrestricted, and so is a singlet saddle, pair's complex or molecule with a partly filled d shell, where ωB97X-D3(BJ) finds that lower. Those states were tested for stability only in that functional, from which the others start. The d⁰ molecules of Cr, Ru and Os were tested too, unless a doubt says otherwise, but are taken as open shells only where all four functionals prefer that by 8 kJ/mol or more, since exact exchange favours it. Other singlet molecules are restricted and untested. r²SCAN has no exact exchange, and usually puts barriers too low. Spin–orbit coupling is left out, but for the levels of free O, OH and halogen atoms, which are from separate first-order PBE0 runs in our DFT code.", "CCSD(T)": "On restricted Hartree–Fock orbitals with a frozen core, in def2-TZVPP, plus MP2's change on going to def2-QZVPP. It isn't extrapolated to a complete basis. Transition metals' outer s and p shells, and the d shells of Ga to Br and In to I, are correlated in these valence bases with no counterpoise correction, which overbinds their saddles and complexes (by up to 26 kJ/mol, or 39%, in a few tests in MP2).", "thermal_terms": "Ideal gases at 1 bar, of rigid rotors with unscaled harmonic vibrations, each in one conformer. The entropy of modes under about 100 cm⁻¹ is damped by Grimme's formula. All the methods share these terms.", "rates": "Transition-state theory from the free reactants over each saddle, with Eckart's tunnelling. That is in series with their meeting, as hard spheres 5 Å across, and with the products' parting, by detailed balance with such a meeting (or for a single product, with its falling apart at kT/h). They're forward rates, in the limit of high pressure, with any complex in a steady state. An error of 10 kJ/mol changes one eightfold at 300 °C. The shared entropies' error can be tenfold too, and isn't in the spread."}, "known_errors": ["Against measurements on small molecules, ωB97M-V missed three of our five marks. Its reaction enthalpies are off by 7 kJ/mol on average (8%) in 27 cases with no transition metal, which passed, and by 20 (24%) in 14 with one, which missed. Its 16 rates of abstraction are off threefold on average, which passed. Its 12 other rates are off twentyfold, and their changes between like cases by 106%, which missed. The worst are its only two of transition metals: Ti(NMe2)4 with NH3 is ten million times too slow, for no known reason, and Fe(CO)4 with H2, which changes spin, 20,000 times too fast. Its 20 activation energies are off by 7 kJ/mol (42%), which missed. In that order CCSD(T), which lacks that Ti case, is off by 6%, 16%, elevenfold, eightfold and 21%. Four more cases have no calculated rate. Nearly all the rates are of silanes and germanes, and none is of Mo, W, Ru, Rh or Ir, nor of an exchange between centres, a silylation, an addition to an oxo or a transfer of O.", "In 47 random cases with a rate, most of them small, a separate search from other random starts gave one over ten times higher in 1 (2%), by 300,000 times, and over ten times lower in 2.", "DFT refines only the potential's lowest saddle for a stage, unless that fails. "], "molecules": {"WCl6": {"spin": "singlet", "reacting_bonds": ["W–Cl 2.27 Å, order 1.17"], "charges_e": ["W +0.57"], "dipole_D": 0.01, "symmetry_number": 24}, "SiCl3": {"spin": "doublet", "dipole_D": 0.59, "symmetry_number": 3}, "WCl5": {"spin": "doublet", "charges_e": ["W +0.51"], "dipole_D": 0.77, "symmetry_number": 6}, "SiCl4": {"spin": "singlet", "reacting_bonds": ["Si–Cl 2.02 Å, order 1.25"], "charges_e": ["Si +0.34"], "dipole_D": 0.01, "symmetry_number": 12}}, "reaction_enthalpy_at_298_K_kJ_mol": {"ωB97M-V": -273.2, "PW6B95-D3(BJ)": -229.4, "PBE0-D3(BJ)": -227.2, "r²SCAN-D4": -196.5, "CCSD(T)": -247.2, "range": "76.7 kJ/mol, 33% of their mean size", "signs": "agree"}, "of_which_zero_point_kJ_mol": 2.0, "reaction_entropy_at_298_K_J_mol_K": 2.8, "ωB97M-V_reaction_free_energy_at_1_bar_kJ_mol": {"100 °C": -274.2, "200 °C": -274.3, "300 °C": -274.4, "400 °C": -274.4}, "paths": [{"whole_spin": "doublet", "tries": 80, "path": "The lowest found. A lower one may exist.", "stages": [{"no_saddle_in_DFT": "On the potential the free reactants can fall together into the products' complex with no barrier. ωB97X-D3(BJ) single points at 19 places on that approach, from +5 to -279 kJ/mol over those molecules in their lowest spins, rise by 5 kJ/mol, so there may be a barrier of up to about that, but a search from their top found no saddle of this reaction."}], "lowest_complexes_found": [{"what": "the reactants' complex", "enthalpy_over_the_free_reactants_at_298_K_kJ_mol": {"ωB97M-V": -11.5, "PW6B95-D3(BJ)": -15.2, "PBE0-D3(BJ)": -13.3, "r²SCAN-D4": -9.5, "range": "5.7 kJ/mol, 46% of their mean size", "signs": "agree"}, "entropy_at_298_K_J_mol_K": -130.0, "parting": ["W–Cl 2.27 Å, order 1.15"], "forming": ["Si–Cl 3.82 Å, order 0.00"], "charge_on_the_first_reactants_atoms_e": 0.01, "spin_on_them": 0.0}]}], "rates": {"no_saddle": "The methods enter only by the reaction's free energy, so their agreement says nothing of the rate's error.", "°C": [100, 200, 300, 400], "log10_rate_constant_cm3_per_molecule_and_s": {"hard spheres": [-9.7, -9.6, -9.6, -9.5]}, "ωB97M-V_log10_chance_per_collision": [0.0, 0.0, 0.0, 0.0], "ωB97M-V_limited_at_300_°C_by": "the reactants' meeting, so this is only a ceiling, and the need to line up can make the real rate far lower"}, "doubts": ["An open 5d shell has strong spin–orbit coupling, which is left out, and can move these energies by tens of kJ/mol.", "Some of these results are doubtful; see the notes after them."], "notes_on_the_results": {"doubts": ["A stage of the doublet path has no saddle in DFT, and its rate takes that stage to be no bottleneck."]}, "run_times": ["search over shapes, conformers and spins, with the learned potential OrbMol-v2, 4 runs (4 to 7 atoms): 10 to 28 s each on 4 vCPUs (AMD EPYC, Intel Xeon).", "ωB97X-D3(BJ) relaxations and vibrations, and single points in four functionals, in PySCF, 2 runs (5 to 7 atoms): 105 to 543 s each on 8 vCPUs (AMD EPYC).", "ωB97X-D3(BJ) relaxations and vibrations, and single points in four functionals, in PySCF (4 atoms): 217 s on 4 vCPUs (AMD EPYC).", "ωB97X-D3(BJ) relaxations and vibrations, and single points in four functionals, in PySCF (6 atoms): 1,793 s on 16 vCPUs (AMD EPYC).", "search for a reaction's path, with the learned potential OrbMol-v2 (11 atoms): 242 s on 16 vCPUs (AMD EPYC).", "ωB97X-D3(BJ) single points along a path, and a saddle search from its top, in PySCF (11 atoms): 19,977 s on 16 vCPUs (AMD EPYC).", "ωB97X-D3(BJ) relaxation of a complex, its vibrations, and single points in four functionals, in PySCF (11 atoms): 6,025 s on 16 vCPUs (Intel Xeon).", "CCSD(T) in a triple-zeta basis, and MP2 in that and a quadruple-zeta one, in PySCF, 2 runs (6 to 7 atoms): 1,409 to 5,439 s each on 16 vCPUs (AMD EPYC).", "CCSD(T) in a triple-zeta basis, and MP2 in that and a quadruple-zeta one, in PySCF, 2 runs (4 to 5 atoms): 164 to 302 s each on 8 vCPUs (AMD EPYC)."]}